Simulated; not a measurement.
{"material": "Fm-3m Au(100) on I4/mmm Ca₄P₂O(001)", "family": "metals on semiconductors and insulators", "design": {"substrate": "Ca4P2O", "film": "Au", "fit": 1}, "method": "One abrupt interface between two stoichiometric slabs in vacuum, at 0 K, with the film strained to the substrate. Indices are on the axes of each space group's standard setting. Each crystal was relaxed beforehand in r²SCAN+rVV10 in VASP. The learned potential PET-MAD ranked its faces and endings, and with D3 chose the arrangement, and but for magnetic metals and some other magnets set the film's thinning and inner displacements and each slab's far face, which DFT holds as they are. r²SCAN+rVV10 in our DFT code (PAW, 480 eV, dipole correction) relaxed up to 6 Å on each side of the interface, and the same atoms of each slab alone, for up to three pairs of endings. The values are those of the pair with the highest work of separation less the cost of its two cuts, which is the potential's less what the bare slabs gain in DFT. Band edges are those of the unstrained bulk crystals in HSE06, plus any spin–orbit shift from r²SCAN in VASP, lined up by the atoms' potentials in each slab's middle, and followed to the interface along any field there.", "check_against_measurements": {"summary": "The barriers were compared with published measurements on 249 pairs, whatever face was measured and with a pair's two barriers related by its measured gap, and were 0.45 eV off for electrons and 0.53 for holes (root mean square), with the largest misses on wide gaps. Their differences between two substrates under one metal beat predicting none, though for electrons only narrowly without the gaps of over 5 eV, but those between two metals on one substrate didn't: they were 0.44 eV off against 0.38, though 70% of those measured at 0.2 eV or more had the right sign. The works were compared with those of 62 pairs, mostly from liquid drops on ceramics or glass and then raised by 28% (the median by which the solid metals' calculated surface energies exceed their liquids' measured surface tensions), and were 0.76 J/m² too high on average, most of all on nitrides, SiC and diamond, and their differences were worse than predicting none (1.04 against 0.54 J/m²). The dipole is unchecked. Where two metals' barriers were calculated to differ by 0.65 eV or more, the measured difference was typically a third of that, so a ranking of metals is the calculation's, and may not hold in real contacts. The 25 electron barriers that were calculated at 0.6 eV or less, with 1.5 eV or more for holes, were 0.5 eV too low on average. About a fifth of the library was added after this comparison: most of its magnets, ordered alloys and semimetals, every crystal of over 24 atoms, and those with Pr, Nd or a noble gas. Eleven electron barriers with those metals, seven of them Cr's, were then 0.77 eV off, or 0.43 without Cr on BN, which was 2.2 eV too low. Three more were stopped unfinished.", "properties": {"electron barrier": {"bar": "missed, with an error in a change of substrate of 0.63 eV, against a bar of 0.40 and 1.31 for predicting no change", "least_change_taken_as_resolved": "0.65 eV"}, "hole barrier": {"bar": "missed, with an error in a change of substrate of 0.80 eV, against a bar of 0.40 and 1.71 for predicting no change", "least_change_taken_as_resolved": "0.8 eV"}}, "failed": {"a barrier's change between two metals on one substrate": "an error of 0.44 eV, against a bar of 0.40 and 0.38 for predicting no change", "work of separation": "an error in a change of 1.04 J/m², against a bar of 0.45 and 0.54 for predicting no change"}}, "warnings": ["Nothing tests how far the two crystals would react in time, or whether this interface could be grown. Other faces, endings or oxygen contents can give very different values."], "caution": "Some of these results are doubtful; see the notes after them.", "substrate": {"formula": "Ca4P2O", "space_group": "I4/mmm", "lattice_lengths_A": [4.483, 4.483, 15.008], "face": "(001)", "cells_in_the_ending": 1, "outer_planes_before_relaxing": "Ca, P at 0.6 Å, Ca₂O at 2.6 Å", "on_the_relaxed_bare_face": "each element's outermost atom lies at a depth of 0.0 Å for Ca, 0.4 Å for P and 2.5 Å for O", "hse06_gap_eV": 2.04, "r2scan_rvv10_gap_without_spin_orbit_coupling_eV": 1.58, "spin_orbit_coupling_included": false, "bare_ionisation_energy_eV": 3.95, "bare_electron_affinity_eV": 1.91}, "film": {"formula": "Au", "space_group": "Fm-3m", "lattice_lengths_A": [4.112, 4.112, 4.112], "face": "(100)", "cells_in_the_ending": 1, "outer_planes_before_relaxing": "Au, Au at 2.1 Å", "note": "The lattice lengths are the unstrained crystal's, and the bare levels the strained film's.", "bare_work_function_eV": 5.16}, "fit": "5 cells of Au(100) on 2 of Ca₄P₂O(001), with [031] along [1-10], in 40.2 Å² and 72 atoms; the film is strained by −2.5% and −2.5% in the plane and +3.9% along its normal", "values": {"electron_barrier_eV": 0.84, "hole_barrier_eV": 1.19, "work_of_separation_J_per_m2": 1.46, "shortest_distance_across_A": 2.55, "interface_dipole_eV": 2.41}, "standard_errors": {}, "definitions": {"electron_barrier_eV": "The substrate's conduction edge less the Fermi level.", "hole_barrier_eV": "The Fermi level less the substrate's valence edge.", "work_of_separation_J_per_m2": "The energy to part the interface into two relaxed slabs, with the film still strained.", "shortest_distance_across_A": "The shortest distance between an atom of the substrate and one of the film.", "interface_dipole_eV": "How far joining raises the film's levels against the substrate's, from where a common vacuum level puts them."}, "search": ["the learned potential PET-MAD, with D3's dispersion, relaxed 32 placings, and has a work of separation of 1.58 J/m² for this one", "Ca₄P₂O ends, before relaxing and in one cell of its face, in Ca, P at 0.6 Å, Ca₂O at 2.6 Å"], "other_endings": [], "bonding": "shortest distance across 2.55 Å (Au–P, the film's atom first); contacts within 1.17 times their covalent radii and 0.7 Å of both atoms' shortest: Au–P 5.0 per nm² at 2.55 Å, Au–Ca 14.9 per nm² at 2.82–3.20 Å", "structure": {"cell_A": [[4.483, 4.483, 0.0], [-4.483, 4.483, 0.0], [0.0, 0.0, 48.0]], "symbols": "Ca P Ca Ca O P Ca Ca P Ca Ca O P Ca Ca P Ca Ca O P Ca Ca P Ca Ca O P Ca Ca P Ca Ca O P Ca Ca P Ca Ca O P Ca Au Au Au Au Au Au Au Au Au Au Au Au Au Au Au Au Au Au Au Au Au Au Au Au Au Au Au Au Au Au", "substrate_atoms": 42, "positions_from_the_learned_potential_A": [[0.0, 0.01, 7.45], [2.24, 2.24, 7.9], [-2.24, 4.48, 9.96], [-0.0, 2.24, 9.96], [-0.0, 8.96, 9.92], [2.24, 2.24, 12.02], [-0.0, 8.97, 12.58], [2.24, 2.24, 14.88], [0.0, 0.0, 15.44], [0.0, 2.24, 17.48], [-2.24, 4.48, 17.48], [2.24, 2.24, 17.48], [0.0, 0.0, 19.52], [2.24, 2.24, 20.08], [-4.48, 4.48, 22.39], [2.24, 2.24, 22.95], [-2.24, 4.48, 24.91], [0.01, 2.24, 24.92], [-0.01, 0.01, 24.95], [-2.21, 6.67, 26.99], [0.08, 0.12, 27.48], [0.0, 4.49, 7.45], [2.24, 6.72, 7.9], [2.24, 4.48, 9.96], [-0.0, 6.72, 9.96], [-0.0, 4.48, 9.92], [2.24, 6.72, 12.02], [-0.0, 4.48, 12.58], [-2.24, 2.24, 14.88], [0.0, 4.48, 15.44], [0.0, 6.72, 17.48], [2.24, 4.48, 17.48], [2.24, 6.72, 17.48], [0.0, 4.48, 19.52], [2.24, 6.72, 20.08], [0.0, 4.48, 22.39], [2.24, 6.72, 22.95], [2.24, 4.48, 25.0], [-0.0, 6.72, 24.99], [0.01, 4.47, 24.95], [-2.27, 2.29, 26.99], [-0.08, 4.36, 27.49], [-0.86, 4.03, 40.55], [-1.76, 5.82, 38.41], [-0.86, 4.03, 36.26], [-1.76, 5.81, 34.12], [-0.93, 4.06, 31.89], [-1.82, 5.93, 29.39], [1.83, 3.13, 40.55], [0.93, 4.92, 38.41], [1.83, 3.14, 36.26], [0.93, 4.93, 34.13], [1.8, 3.08, 32.05], [0.95, 4.95, 30.04], [2.73, 5.82, 40.55], [-2.65, 3.13, 38.41], [2.73, 5.83, 36.26], [-2.65, 3.15, 34.12], [2.75, 5.87, 32.05], [-2.65, 3.04, 29.38], [-3.55, 4.93, 40.55], [0.04, 2.24, 38.41], [-3.55, 4.93, 36.26], [0.04, 2.24, 34.13], [-3.48, 4.9, 31.86], [0.01, 2.24, 29.88], [0.04, 6.72, 40.55], [3.62, 4.03, 38.41], [0.04, 6.72, 36.26], [3.63, 4.03, 34.12], [0.03, 6.72, 32.01], [3.58, 4.01, 30.05]], "relaxed_positions_A": [[0.0, 0.01, 7.45], [2.24, 2.24, 7.9], [-2.24, 4.48, 9.96], [-0.0, 2.24, 9.96], [-0.0, 8.96, 9.92], [2.24, 2.24, 12.02], [0.0, 8.97, 12.58], [2.24, 2.24, 14.88], [0.0, 0.0, 15.44], [0.0, 2.24, 17.48], [-2.24, 4.48, 17.48], [2.24, 2.24, 17.48], [0.0, 0.0, 19.52], [2.24, 2.24, 20.08], [-4.48, 4.48, 22.39], [2.24, 2.24, 22.95], [-2.24, 4.48, 24.92], [0.0, 2.24, 24.92], [-0.01, 0.01, 24.9], [-2.22, 6.67, 26.98], [0.07, 0.13, 27.5], [0.0, 4.49, 7.45], [2.24, 6.72, 7.9], [2.24, 4.48, 9.96], [-0.0, 6.72, 9.96], [-0.0, 4.48, 9.92], [2.24, 6.72, 12.02], [0.0, 4.48, 12.58], [-2.24, 2.24, 14.88], [0.0, 4.48, 15.44], [0.0, 6.72, 17.48], [2.24, 4.48, 17.48], [2.24, 6.72, 17.48], [0.0, 4.48, 19.52], [2.24, 6.72, 20.08], [0.0, 4.48, 22.39], [2.24, 6.72, 22.95], [2.24, 4.48, 25.0], [0.0, 6.72, 25.0], [0.01, 4.47, 24.9], [-2.26, 2.3, 26.98], [-0.06, 4.35, 27.51], [-0.86, 4.02, 40.54], [-1.76, 5.82, 38.4], [-0.86, 4.03, 36.25], [-1.76, 5.81, 34.11], [-0.93, 4.05, 31.91], [-1.83, 5.93, 29.4], [1.83, 3.13, 40.54], [0.93, 4.92, 38.4], [1.83, 3.13, 36.25], [0.92, 4.93, 34.14], [1.79, 3.1, 32.08], [0.93, 4.96, 30.08], [2.72, 5.82, 40.54], [-2.66, 3.13, 38.4], [2.72, 5.82, 36.25], [-2.65, 3.15, 34.11], [2.75, 5.85, 32.08], [-2.64, 3.04, 29.4], [-3.55, 4.92, 40.54], [0.03, 2.23, 38.4], [-3.55, 4.93, 36.25], [0.04, 2.23, 34.13], [-3.48, 4.9, 31.87], [0.01, 2.24, 29.91], [0.03, 6.71, 40.54], [3.62, 4.02, 38.4], [0.04, 6.72, 36.25], [3.64, 4.03, 34.13], [0.03, 6.72, 32.03], [3.59, 4.0, 30.08]], "largest_force_eV_per_A": 0.045}, "notes_on_the_results": {"known_limit": "Against measurements of liquid metals on crystals with a gap, this method's works of separation did worse than predicting no change. They are those of ideal, clean faces, and can be many times the measured ones, above all on diamond, SiC and nitrides. Our DFT code often warns that a k-mesh, which is shifted off Γ, lacks the crystal's symmetry. For 107 bulk crystals with that warning, the HSE06 gaps were within 0.1 eV of VASP's. Its effect on the slabs is untested. "}, "run_times": ["structure search with the learned potential PET-MAD and D3 (72 atoms): 72 s on 16 vCPUs (AMD EPYC).", "r²SCAN+rVV10 potentials and edges of a bulk crystal in our DFT code (7 atoms): 5 s on 16 vCPUs (AMD EPYC).", "HSE06 band edges of a bulk crystal in our DFT code (7 atoms): 6 s on 16 vCPUs (AMD EPYC).", "r²SCAN+rVV10 relaxation of a slab in our DFT code, 3 runs (30 to 72 atoms): 74 to 323 s each on 16 vCPUs (Intel Xeon).", "r²SCAN+rVV10 single point of a slab in our DFT code, 3 runs (30 to 72 atoms): 56 to 626 s each on 16 vCPUs (AMD EPYC, Intel Xeon)."]}